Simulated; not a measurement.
{"reaction": "ZrF4 + CH3 → ZrF3 + CH3F", "what": "Abstraction in the gas: CH3 takes F from Zr.", "about": "One reaction of two uncharged molecules in the gas. The first is a precursor for atomic layer or chemical vapour deposition, a fragment of one or the product of its earlier exchanges, and the other a co-reactant, etchant, by-product or radical that it may meet. Such reactions run where doses overlap, and are only analogues of those on a surface. The reaction was listed by rule, so the same pair may react faster in another way, and its molecules may never have been made. Each is taken as a monomer, though some, such as BH3 and many of Al's, dimerise. Formulas show which atoms are joined, and no multiple bonds.", "method": {"program": "PySCF 2.15.1, in Gaussian basis sets with density fitting. Elements beyond Kr have scalar-relativistic core potentials, and lighter ones no relativity.", "search": "The learned potential OrbMol-v2 searched each molecule's shapes, conformers and spins. It sought the path from random guesses with the bonds half made, and by drawing the free molecules together, and followed each saddle down on both sides. Isomers of one complex are taken to interconvert freely.", "structures": "The lowest few forms of each molecule and the lowest path's saddles were relaxed in ωB97X-D3(BJ), in def2-TZVP with def2-SVP on C and H. So were that path's intermediates, and the reactants' complex and the deepest one where the potential binds them by over 34 kJ/mol, in one whole spin. That functional also gave the harmonic vibrations (by finite differences), the dipoles, the Mayer bond orders and the Hirshfeld charges, whose free atoms are spherical, spin-restricted Hartree–Fock ones.", "energies": "Single points on those structures in def2-TZVPD, with no counterpoise correction. ωB97M-V is the main method, and each molecule has the spin that is lowest in it. Open shells are unrestricted, and so is a singlet saddle, pair's complex or molecule with a partly filled d shell, where ωB97X-D3(BJ) finds that lower. Those states were tested for stability only in that functional, from which the others start. The d⁰ molecules of Cr, Ru and Os were tested too, unless a doubt says otherwise, but are taken as open shells only where all four functionals prefer that by 8 kJ/mol or more, since exact exchange favours it. Other singlet molecules are restricted and untested. r²SCAN has no exact exchange, and usually puts barriers too low. Spin–orbit coupling is left out, but for the levels of free O, OH and halogen atoms, which are from separate first-order PBE0 runs in our DFT code.", "CCSD(T)": "On restricted Hartree–Fock orbitals with a frozen core, in def2-TZVPP, plus MP2's change on going to def2-QZVPP. It isn't extrapolated to a complete basis. Transition metals' outer s and p shells, and the d shells of Ga to Br and In to I, are correlated in these valence bases with no counterpoise correction, which overbinds their saddles and complexes (by up to 26 kJ/mol, or 39%, in a few tests in MP2).", "thermal_terms": "Ideal gases at 1 bar, of rigid rotors with unscaled harmonic vibrations, each in one conformer. The entropy of modes under about 100 cm⁻¹ is damped by Grimme's formula. All the methods share these terms.", "rates": "Transition-state theory from the free reactants over each saddle, with Eckart's tunnelling. That is in series with their meeting, as hard spheres 5 Å across, and with the products' parting, by detailed balance with such a meeting (or for a single product, with its falling apart at kT/h). They're forward rates, in the limit of high pressure, with any complex in a steady state. An error of 10 kJ/mol changes one eightfold at 300 °C. The shared entropies' error can be tenfold too, and isn't in the spread."}, "known_errors": ["Against measurements on small molecules, ωB97M-V missed three of our five marks. Its reaction enthalpies are off by 7 kJ/mol on average (8%) in 27 cases with no transition metal, which passed, and by 20 (24%) in 14 with one, which missed. Its 16 rates of abstraction are off threefold on average, which passed. Its 12 other rates are off twentyfold, and their changes between like cases by 106%, which missed. The worst are its only two of transition metals: Ti(NMe2)4 with NH3 is ten million times too slow, for no known reason, and Fe(CO)4 with H2, which changes spin, 20,000 times too fast. Its 20 activation energies are off by 7 kJ/mol (42%), which missed. In that order CCSD(T), which lacks that Ti case, is off by 6%, 16%, elevenfold, eightfold and 21%. Four more cases have no calculated rate. Nearly all the rates are of silanes and germanes, and none is of Mo, W, Ru, Rh or Ir, nor of an exchange between centres, a silylation, an addition to an oxo or a transfer of O.", "In 47 random cases with a rate, most of them small, a separate search from other random starts gave one over ten times higher in 1 (2%), by 300,000 times, and over ten times lower in 2.", "DFT refines only the potential's lowest saddle for a stage, unless that fails. "], "molecules": {"ZrF4": {"spin": "singlet", "reacting_bonds": ["Zr–F 1.90 Å, order 0.92"], "charges_e": ["Zr +1.06"], "dipole_D": 0.01, "symmetry_number": 12}, "CH3": {"spin": "doublet", "dipole_D": 0.0, "symmetry_number": 6}, "ZrF3": {"spin": "doublet", "charges_e": ["Zr +0.85"], "dipole_D": 0.03, "symmetry_number": 6}, "CH3F": {"spin": "singlet", "reacting_bonds": ["C–F 1.39 Å, order 0.86"], "charges_e": ["C -0.01"], "dipole_D": 1.96, "symmetry_number": 3}}, "reaction_enthalpy_at_298_K_kJ_mol": {"ωB97M-V": 183.6, "PW6B95-D3(BJ)": 178.4, "PBE0-D3(BJ)": 181.8, "r²SCAN-D4": 206.3, "CCSD(T)": 197.5, "range": "27.9 kJ/mol, 15% of their mean size", "signs": "agree"}, "of_which_zero_point_kJ_mol": 18.2, "reaction_entropy_at_298_K_J_mol_K": 18.3, "ωB97M-V_reaction_free_energy_at_1_bar_kJ_mol": {"100 °C": 177.2, "200 °C": 176.5, "300 °C": 176.2, "400 °C": 176.2}, "paths": [{"whole_spin": "doublet", "tries": 192, "path": "The lowest found. A lower one may exist.", "stages": [{"saddle_between": "the reactants' complex and the products' complex, by descents in DFT", "imaginary_mode_cm-1": "1121i", "enthalpy_over_the_free_reactants_at_298_K_kJ_mol": {"ωB97M-V": 201.2, "PW6B95-D3(BJ)": 179.2, "PBE0-D3(BJ)": 184.6, "r²SCAN-D4": 180.1, "CCSD(T)": 217.0, "range": "37.8 kJ/mol, 20% of their mean size", "signs": "agree"}, "of_which_zero_point_kJ_mol": 13.6, "entropy_at_298_K_J_mol_K": -108.9, "parting": ["Zr–F 2.08 Å, order 0.47"], "forming": ["C–F 1.73 Å, order 0.37"], "other_bonds_between_the_two": ["Zr–C 3.42 Å, order 0.34"], "charge_on_the_first_reactants_atoms_e": -0.21, "spin_on_them": 0.66, "structure_Å": "Zr 0.00 0.00 0.00; F 0.50 0.91 1.64; F 0.28 1.15 -1.51; F -1.81 -0.33 0.97; F 0.61 -1.80 -0.26; C -2.10 -0.45 2.67; H -3.13 -0.08 2.72; H -1.33 0.21 3.07; H -1.97 -1.52 2.83"}], "lowest_complexes_found": [{"what": "the reactants' complex", "enthalpy_over_the_free_reactants_at_298_K_kJ_mol": {"ωB97M-V": -18.7, "PW6B95-D3(BJ)": -20.0, "PBE0-D3(BJ)": -18.2, "r²SCAN-D4": -20.2, "range": "2.0 kJ/mol, 10% of their mean size", "signs": "agree"}, "entropy_at_298_K_J_mol_K": -108.8, "parting": ["Zr–F 1.91 Å, order 0.90"], "forming": ["C–F 3.04 Å, order 0.00"], "other_bonds_between_the_two": ["Zr–C 2.88 Å, order 0.25"], "charge_on_the_first_reactants_atoms_e": -0.15, "spin_on_them": 0.13}]}], "rates": {"°C": [100, 200, 300, 400], "log10_rate_constant_cm3_per_molecule_and_s": {"ωB97M-V": [-40.0, -34.1, -30.3, -27.5], "PW6B95-D3(BJ)": [-37.4, -32.0, -28.5, -26.0], "PBE0-D3(BJ)": [-37.9, -32.4, -28.8, -26.3], "r²SCAN-D4": [-37.7, -32.1, -28.5, -26.0], "CCSD(T)": [-42.2, -35.9, -31.7, -28.7], "range": [4.8, 3.9, 3.2, 2.7]}, "ωB97M-V_log10_chance_per_collision": [-30.8, -25.0, -21.1, -18.4], "ωB97M-V_limited_at_300_°C_by": "a saddle", "ωB97M-V_tunnelling_factor_at_the_highest_saddle": [2.1, 1.6, 1.4, 1.3]}, "run_times": ["search over shapes, conformers and spins, with the learned potential OrbMol-v2, 4 runs (4 to 5 atoms): 13 to 18 s each on 4 vCPUs (AMD EPYC).", "ωB97X-D3(BJ) relaxations and vibrations, and single points in four functionals, in PySCF (5 atoms): 78 s on 8 vCPUs (AMD EPYC).", "ωB97X-D3(BJ) relaxations and vibrations, and single points in four functionals, in PySCF, 2 runs (4 to 5 atoms): 17 to 24 s each on 4 vCPUs (AMD EPYC).", "ωB97X-D3(BJ) relaxations and vibrations, and single points in four functionals, in PySCF (4 atoms): 125 s on 16 vCPUs (AMD EPYC).", "search for a reaction's path, with the learned potential OrbMol-v2, 2 runs (9 atoms): 152 to 236 s each on 16 vCPUs (AMD EPYC).", "ωB97X-D3(BJ) saddle search and vibrations, and single points in four functionals, in PySCF (9 atoms): 1,075 s on 8 vCPUs (AMD EPYC).", "ωB97X-D3(BJ) relaxation of a complex, its vibrations, and single points in four functionals, in PySCF (9 atoms): 431 s on 8 vCPUs (AMD EPYC).", "CCSD(T) in a triple-zeta basis, and MP2 in that and a quadruple-zeta one, in PySCF (9 atoms): 3,945 s on 16 vCPUs (AMD EPYC).", "CCSD(T) in a triple-zeta basis, and MP2 in that and a quadruple-zeta one, in PySCF, 2 runs (4 to 5 atoms): 151 to 234 s each on 8 vCPUs (AMD EPYC).", "CCSD(T) in a triple-zeta basis, and MP2 in that and a quadruple-zeta one, in PySCF, 2 runs (4 to 5 atoms): 11 to 18 s each on 4 vCPUs (AMD EPYC)."]}